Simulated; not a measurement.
{"formula": "La(CO3)(OH)", "space_group": "P2_12_12_1", "property": "orbital make-up of the electronic states", "method": {"name": "r²SCAN, with Löwdin's projections of the states", "program": "our DFT code", "known_error": "In our tests on 61 crystals, our DFT code and VASP agreed within 0.05 eV on a centre and 1 point on a share nine times in ten, but another choice of orbitals often changes a share by 10 to 60% of itself, and typically moves a centre by 0.1 eV, or by 0.3 for an early metal's d and 0.7 for a metal's p."}, "notes": ["Our DFT code projects the states on free atoms' orbitals, made orthogonal by Löwdin's method, and our own script averages over energy, so counts and shares are approximate.", "A shell's centre is the mean energy of the middle 80% of its filled states, over all its element's atoms, and its marks are the means around their 10% and 90% points. Its count includes its share of the bonds, so a formally empty shell has one too.", "What a shell has below the lowest energy that is counted, as in the 2s bands of N, O and F, is left out, so its count can be short.", "Energies are from the valence-band top, and states are counted down to −12 eV. A shell may have gaps between its marks, so its centre is a mean and needn't be a level. Weight in a distant band can pull a mark far out, and the centre too.", "The shares of the highest filled and the lowest empty state are means over any states that are degenerate with them. Those within 0.3 eV can differ, since a flatter band nearby can outweigh that state.", "The rest of the states lies in shells that aren't named, such as most elements' outer s, or in no orbital, as between the atoms. Most metals' empty p shells aren't projected on, so their neighbours' counts and shares take in part of that weight.", "The d shell of La is wide enough to take in part of the neighbours' states, so its weight in the filled states can be too high.", "The f shell of La is empty in the free atom, so its count is mixed in from other states, and its weight in the filled states depends much on the projection.", "r²SCAN puts the empty f levels of La too low, so their share of the lowest empty states can be too high.", "The remaining notes are on the crystal's structure and ground state.", "The gap in r²SCAN is typically 20 to 30% too narrow, by our tests."], "structure": {"cell": {"a": 5.058, "b": 7.43, "c": 8.552}, "sites": [["La", "4a", -0.0001, 0.1047, 0.3311], ["H", "4a", 0.1351, 0.2529, 0.0246], ["C", "4a", 0.0022, 0.0542, 0.6813], ["O", "4a", -0.0003, 0.2888, 0.0992], ["O", "4a", 0.0006, 0.4571, 0.6953], ["O", "4a", 0.2157, 0.5988, 0.8856], ["O", "4a", 0.225, 0.0997, 0.6196]], "relaxed_in": "r²SCAN", "starting_structure": "a guess, made by putting other elements into another crystal's structure, and relaxing or resizing it with learned potentials"}, "values": {"filled_shells": {"La 5d": {"electrons_per_atom": 1.1, "centre_eV": -2.75, "lower_mark_eV": -6.4, "upper_mark_eV": -0.6}, "La 4f": {"electrons_per_atom": 0.2, "centre_eV": -1.49, "lower_mark_eV": -5.4, "upper_mark_eV": -0.2}, "H 1s": {"electrons_per_atom": 0.3, "centre_eV": -4.24, "lower_mark_eV": -4.8, "upper_mark_eV": -3.5}, "C 2p": {"electrons_per_atom": 1.4, "centre_eV": -5.67, "lower_mark_eV": -6.2, "upper_mark_eV": -5.2}, "O 2p": {"electrons_per_atom": 4.7, "centre_eV": -2.45, "lower_mark_eV": -6.3, "upper_mark_eV": -0.3}}, "shares_within_0.3_eV_of_the_valence_band_top_percent": {"O 2p": 93, "La 5d": 2, "La 4f": 2, "the rest": 3}, "shares_within_0.3_eV_of_the_conduction_band_bottom_percent": {"La 4f": 93, "C 2p": 2, "La 5d": 2, "O 2p": 1, "the rest": 1}, "shares_of_the_highest_filled_state_percent": {"O 2p": 96, "La 4f": 2, "La 5d": 1, "the rest": 1}, "shares_of_the_lowest_empty_state_percent": {"La 4f": 77, "C 2p": 11, "O 2p": 6, "La 5d": 4, "the rest": 3}}, "ground_state": {"method": "r²SCAN", "program": "our DFT code", "energy_above_hull_meV_per_atom": 0, "magnetic_order": "none"}, "run_times": {"this_property": ["Our DFT code, r²SCAN single point with density of states (28 atoms, 60 k-points, 616-point k-mesh for the density of states): 92 s on 16 vCPUs (Intel Xeon)."]}}